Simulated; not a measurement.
{"formula": "Y3Pt4Al2", "space_group": "C2/m", "property": "plasma frequency and Fermi velocity", "method": {"name": "r²SCAN", "program": "The DFT code and BoltzTraP2 26.3.1", "known_error": "In our tests on 28 metals, its plasma frequencies missed the measured ones by 13% in the median and were mostly too high, most of all in the magnets Fe and FeSn, at 1.7 and 2.6 times the measured."}, "notes": ["BoltzTraP2 interpolated the bands from 7082 irreducible k-points. The sums over the Fermi surface are at 300 K, without spin–orbit coupling. The plasma frequency is Drude's, unscreened. All electrons are taken to have one mean free path λ, which isn't calculated. Correlations that make electrons heavier are left out."], "structure": {"cell": {"a": 10.142, "b": 4.19, "c": 8.696, "beta": 97.52}, "sites": [["Y", "2a", 0, 0, 0], ["Y", "4i", 0.3794, 0, 0.6153], ["Pt", "4i", 0.0909, 0, 0.6339], ["Pt", "4i", 0.2882, 0, 0.908], ["Al", "4i", 0.321, 0, 0.2075]], "relaxed_in": "r²SCAN", "starting_structure": "a guess, made by putting other elements into a known structure and scaling its cell"}, "values": {"plasma_frequency_eV": 3.95, "rms_fermi_velocity_1e5_m_per_s": 4.91, "resistivity_times_mean_free_path_1e-16_ohm_m2": 16.6, "lowest_plasma_frequency_eV": 2.82, "highest_plasma_frequency_eV": 5.16, "resistivity_times_mean_free_path_along_best_axis_1e-16_ohm_m2": 10.8, "resistivity_times_mean_free_path_along_worst_axis_1e-16_ohm_m2": 27.8}, "ground_state": {"method": "r²SCAN", "program": "dft", "energy_above_hull_meV_per_atom": 62, "magnetic_order": "none"}, "notes_on_the_results": {"notes": ["The plasma frequency is 5.16 eV along b, 3.52 at 5° from the normal to the ab plane and 2.82 at 5° from a, with a root mean square of 3.95. On their own k-mesh, these sums have 0.50 states per eV and atom at the Fermi level.", "The resistivity times λ is 10.8 × 10⁻¹⁶ Ω m² along b, 19.1 at 4° from the normal to the ab plane and 27.8 at 4° from a, with a harmonic mean of 16.6."]}, "run_times": {"this_property": ["r²SCAN single point with band energies, 15 runs (9 atoms, 288 k-points): from 8 s (bands at 320 k-points) to 30 s (bands at 1,180 k-points) on 16 vCPUs (AMD EPYC), summing to 4.7 min.", "BoltzTraP2, band interpolation and Boltzmann transport, 4 runs (9 atoms, 7 bands): from 4 s (124 irreducible k-points) to 25 s (2,393 irreducible k-points) on 4 vCPUs (Intel Xeon), summing to 39 s.", "BoltzTraP2, band interpolation and Boltzmann transport (9 atoms, 7 bands, 7,082 irreducible k-points): 2.2 min on 32 vCPUs (AMD EPYC).", "Together these used 2.5 vCPU-hours."]}}